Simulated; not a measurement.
{"property": "binding of a point defect to a dislocation", "host": "Pt", "host_structure": "fcc", "dislocation": "1/2⟨110⟩ 60° dislocation", "burgers_vector": "1/2⟨110⟩, 2.77 Å long", "line": "⟨110⟩", "glide_plane": "{111}", "defect": "Ge in place of Pt", "series": ["Substitutes for Pt, and its vacancy, at the 1/2⟨110⟩ 60° dislocation in Pt, by defect", "Ge in place of Pt at the dislocations of Pt, by dislocation", "Substitutional Ge at the 1/2⟨110⟩ 60° dislocation in fcc elements, by host"], "definition": "The defect's energy in the perfect crystal less that at its best place found at the core, each over the same cell without it, so that a positive value means attraction. The defect is defined by the atoms added and removed, and may take any shape.", "cell": "A periodic cell of 630 atoms, 8.3 Å long along the line, has two straight dislocations of opposite sign. Each lies 22 Å from the nearest other, and the cell was strained to cancel its mean normal stresses across the line, which leaves shear stresses of up to 0.9 GPa. Like dislocations repeat every 42 Å on a glide plane, which makes a split or spread core narrower than a lone one. One dislocation takes the defect.", "method": "Plane-wave PAW DFT in our DFT code, at 0 K, with no vibrations or spin–orbit coupling. Every run has a cutoff of 330 eV (the middle of its fade, and below the program's default for many elements), with our DFT code's larger frozen core for Pt, and Gaussian smearing of 0.25 eV. PBEsol relaxed the structures, at its own lattice. The values in r²SCAN and RPBE are single points on those, scaled to each one's own volume. Each supercell's energy follows our DFT code's search for lower electronic states, magnetic ones included. The reference is a perfect supercell of 243 atoms with the same length along the line. Forces are under 0.02 eV/Å, with the atoms over 11 Å across the line from the defect held, on a 1×1×2 k-mesh that is shifted by a quarter step. Half-shifted meshes of 2×2×8 and 3×3×8 in the two cells, run from the same moments with no new search, change PBEsol's binding by -0.05 eV, which is added to each method's value. They also decide between places within 0.08 eV.", "search": "At the core the learned potential PET-MAD made 37 relaxations, from unlike sites and from random leaps. DFT relaxed 4 structures: the lowest of those and some sites picked for their strain or bonding. The perfect crystal was searched likewise, with 1 in DFT.", "known_errors": "This kind of calculation narrowly missed its check against measurements. r²SCAN gave 9 of 13 bindings within a factor of 1.5 (median error 18%), while H in Al, N in Fe, O in Ta and Ag in Al were 36 to 70% too weak. Differences between like cases had 13 of 16 signs right, but a median error of 53%, where 50% was allowed. That covers only the hosts Al, Fe, Ni, Cu, Ag, Ta and W. In a test with embedded-atom potentials, this cell bound a vacancy 15% more strongly in Al and 26% more strongly in Cu than a cell over twice as wide. In 5 DFT repeats, a line at least half as long again changed the binding by 0.015 eV (3%) on average. In 11 random cases, a search twice as wide and from another seed changed none by over 0.03 eV (3%). On nine bindings in Al, Cu, Mo and W, eight of them in smaller cells, r²SCAN in VASP differed by 0.012 eV (2%) on average, and by at most 0.035 eV (9%). On 27 in Al, Nb and Ta it differed by 0.029 eV (4%) on average, and most for Fe, whose moments differed too: by 0.12 eV (14%) in Ta, and by 0.23 eV in Nb, where our DFT code found no binding. In 58 tests of r²SCAN, PBEsol and RPBE on small cells, these settings gave forces within 0.5% of those at 600 eV with the default cores.", "binding_energy_eV": {"PBEsol": 0.58, "r²SCAN": 0.74, "RPBE": 0.61}, "agreement": "All find attraction. They span 0.16 eV, or 25% of their mean size.", "by_place": {"about": "PBEsol's binding at each unlike place that it relaxed, on the relaxations' mesh, plus the finer meshes' change of the best place's binding. So the other rows can be 0.1 eV off.", "columns": ["x from the core's middle (Å)", "y", "the clean site's volume (% over the crystal's)", "nearest atoms", "binding (eV)"], "rows": [[1.2, 2.2, 7.7, "7 Pt at 2.42–2.91 Å", 0.58], [2.5, -0.4, -0.4, "11 Pt at 2.48–2.98 Å", 0.36], [-2.0, -0.3, -1.8, "11 Pt at 2.52–2.94 Å", 0.25], [-7.7, -11.7, -0.2, "12 Pt at 2.69–2.83 Å", 0.0, "between the dislocations"]]}, "structures_in_PBEsol": {"about": "Of the main states. Atoms are given in Å from the guest, with z along the line, and at the core y normal to {111}. The crystal's nearest neighbours are 2.77 Å apart. A Löwdin charge depends on its basis, and suits only a comparison of the two places.", "clean_core": {"atoms_unlike_the_crystal's_by_common_neighbour_analysis_in_2.77_ang_of_line": {"hcp": 4, "other": 3}}, "at_the_core": {"ang_from_the_core's_middle": 2.4, "side": "away from the extra half-plane (stretched)", "clean_site's_Voronoi_volume_percent_over_the_crystal's": 7.7, "nearest_atoms": "7 Pt at 2.42–2.91 Å", "ang_off_its_site": 0.31, "host_atoms_that_moved_over_0.3_bonds": 0, "Lowdin_charge_e": -0.29, "moment_added_to_the_cell_muB": 0.0, "atoms": ["Ge 0.00 0.00 0.00", "Pt -0.87 -1.91 1.19", "Pt 1.43 1.93 0.70", "Pt -0.31 -0.24 -2.48", "Pt -1.28 1.90 -1.09", "Pt 2.50 -0.20 -0.58", "Pt -1.20 1.80 1.66", "Pt 1.37 -2.56 -0.20", "Pt -0.07 -0.17 3.11", "Pt -0.89 -2.61 -1.48", "Pt 1.40 1.94 -2.10", "Pt -3.07 -0.25 -1.38", "Pt 2.55 -0.17 2.21", "Pt -3.10 -0.24 1.41", "Pt 1.33 -2.52 2.54", "Pt -3.11 -2.58 -0.03", "Pt 1.35 -2.52 -2.97"]}, "in_the_perfect_crystal": {"nearest_atoms": "12 Pt at 2.74–2.76 Å", "ang_off_its_site": 0.0, "host_atoms_that_moved_over_0.3_bonds": 0, "Lowdin_charge_e": -0.36, "moment_added_to_the_cell_muB": 0.0, "atoms": ["Ge 0.00 0.00 0.00", "Pt 0.00 0.00 -2.74", "Pt -1.58 -2.24 0.00", "Pt 1.58 2.24 0.00", "Pt 0.00 0.00 2.74", "Pt -2.38 0.00 1.38", "Pt -0.79 2.24 1.37", "Pt 2.38 0.00 1.38", "Pt 2.38 0.00 -1.38", "Pt 0.80 -2.25 -1.38", "Pt -2.38 0.00 -1.38", "Pt 0.80 -2.25 1.38", "Pt -0.80 2.25 -1.38", "Pt -1.60 -2.26 2.77", "Pt 1.60 2.26 -2.77", "Pt 1.60 2.26 2.77", "Pt -1.60 -2.26 -2.77", "Pt -3.20 2.27 0.00", "Pt 3.20 -2.27 0.00"]}}, "run_times": ["PBEsol relaxation of the host alone in the dipole's cell, with a search for lower electronic states, in our DFT code (630 atoms): 167 s on one H200.", "a search of a defect's sites and shapes, with the learned potential PET-MAD, 2 runs (243 to 630 atoms): 144 to 275 s each on 16 vCPUs (Intel Xeon).", "PBEsol relaxation of the defect in the dipole's cell, with a search for lower electronic states, in our DFT code, 4 runs (630 atoms): 158 to 167 s each on one H100.", "PBEsol single point of the host alone in the dipole's cell, on a finer mesh, in our DFT code (630 atoms): 90 s on one H200.", "PBEsol single point of the defect in the dipole's cell, on a finer mesh, in our DFT code (630 atoms): 165 s on one H100.", "r²SCAN single point of the defect in the dipole's cell, with a search for lower electronic states, in our DFT code (630 atoms): 272 s on one H100.", "r²SCAN single point of the host alone in the dipole's cell, with a search for lower electronic states, in our DFT code (630 atoms): 267 s on one H100.", "RPBE single point of the defect in the dipole's cell, with a search for lower electronic states, in our DFT code (630 atoms): 141 s on one H100.", "RPBE single point of the host alone in the dipole's cell, with a search for lower electronic states, in our DFT code (630 atoms): 136 s on one H100.", "PBEsol relaxation of the host alone in the perfect supercell, with a search for lower electronic states, in our DFT code (243 atoms): 576 s on 16 vCPUs (AMD EPYC).", "PBEsol relaxation of the defect in the perfect supercell, with a search for lower electronic states, in our DFT code (243 atoms): 27 s on one H100.", "PBEsol single point of the host alone in the perfect supercell, on a finer mesh, in our DFT code (243 atoms): 25 s on one H200.", "PBEsol single point of the defect in the perfect supercell, on a finer mesh, in our DFT code (243 atoms): 28 s on one H100.", "r²SCAN single point of the defect in the perfect supercell, with a search for lower electronic states, in our DFT code (243 atoms): 41 s on one H100.", "r²SCAN single point of the host alone in the perfect supercell, with a search for lower electronic states, in our DFT code (243 atoms): 1,167 s on 16 vCPUs (AMD EPYC).", "RPBE single point of the defect in the perfect supercell, with a search for lower electronic states, in our DFT code (243 atoms): 23 s on one H100.", "RPBE single point of the host alone in the perfect supercell, with a search for lower electronic states, in our DFT code (243 atoms): 668 s on 16 vCPUs (AMD EPYC)."]}